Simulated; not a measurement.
{"formula": "Nb6SnBi", "space_group": "Pm-3", "property": "plasma frequency and Fermi velocity", "method": {"name": "r²SCAN", "program": "The DFT code and BoltzTraP2 26.3.1", "known_error": "In our tests on 28 metals, its plasma frequencies missed the measured ones by 13% in the median and were mostly too high, most of all in the magnets Fe and FeSn, at 1.7 and 2.6 times the measured."}, "notes": ["BoltzTraP2 interpolated the bands from 498 irreducible k-points. The sums over the Fermi surface are at 300 K, without spin–orbit coupling. The plasma frequency is Drude's, unscreened. All electrons are taken to have one mean free path λ, which isn't calculated. Correlations that make electrons heavier are left out."], "values": {"plasma_frequency_eV": 2.94, "rms_fermi_velocity_1e5_m_per_s": 2.24, "resistivity_times_mean_free_path_1e-16_ohm_m2": 15.4}, "structure": {"cell": {"a": 5.331}, "sites": [["Nb", "6f", 0.2467, 0, 0.5], ["Sn", "1a", 0, 0, 0], ["Bi", "1b", 0.5, 0.5, 0.5]], "relaxed_in": "r²SCAN", "starting_structure": "a guess, made by putting other elements into another crystal's structure, and relaxing or resizing it with learned potentials"}, "ground_state": {"method": "r²SCAN", "program": "dft", "energy_above_hull_meV_per_atom": 0, "magnetic_order": "none"}, "notes_on_the_results": {"notes": ["On their own k-mesh, these sums have 1.26 states per eV and atom at the Fermi level."]}, "run_times": {"this_property": ["r²SCAN single point with band energies, 2 runs (8 atoms, 432 k-points): 11 s (bands at 35 k-points) and 16 s (bands at 88 k-points) on 4 vCPUs (AMD EPYC).", "r²SCAN single point with band energies, 5 runs (8 atoms, 432 k-points): from 9 s (bands at 195 k-points) to 15 s (bands at 320 k-points) on 16 vCPUs (AMD EPYC), summing to 66 s.", "BoltzTraP2, band interpolation and Boltzmann transport, 4 runs (8 atoms, 10 bands): from 3 s (35 irreducible k-points) to 6 s (498 irreducible k-points) on 4 vCPUs (AMD EPYC), summing to 16 s.", "Together these used 20 vCPU-minutes."]}}